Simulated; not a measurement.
{"material": "F-43m InAs(110) on P2₁/m PbTi₃O₇(100)", "family": "junctions of semiconductors and insulators", "design": {"substrate": "PbTi3O7", "film": "InAs", "fit": 1}, "method": "One abrupt interface between two stoichiometric slabs in vacuum, at 0 K, with the film strained to the substrate. Indices are on the axes of each space group's standard setting. Each crystal was relaxed beforehand in r²SCAN+rVV10 in VASP. The learned potential PET-MAD ranked its faces and endings, and with D3 chose the arrangement, and but for magnetic metals and some other magnets set the film's thinning and inner displacements and each slab's far face, which DFT holds as they are. r²SCAN+rVV10 in our DFT code (PAW, 480 eV, dipole correction) relaxed up to 6 Å on each side of the interface, and the same atoms of each slab alone, for up to three pairs of endings. The values are those of the pair with the highest work of separation less the cost of its two cuts, which is the potential's less what the bare slabs gain in DFT. Band edges are those of the unstrained bulk crystals in HSE06, plus any spin–orbit shift from r²SCAN in VASP, lined up by the atoms' potentials in each slab's middle, and followed to the interface along any field there.", "check_against_measurements": {"summary": "The valence offsets were compared with published measurements on 103 pairs, whatever face was measured, and the conduction offsets on 40, many of them derived from measured gaps. They were 0.91 and 0.93 eV off (root mean square). Half of the valence offsets were within 0.38 eV, but 19 missed by over 1 eV, and the worst by 3.9 eV. Sorted afterwards, those with a face that is said to be made neutral by a partly filled plane, or with a warning of a field, did no better than predicting no change, and those with a gap of over 6 eV were about 1.2 eV off. The work and the dipole are unchecked. About a fifth of the library was added after this comparison: most of its magnets, ordered alloys and semimetals, every crystal of over 24 atoms, and those with Pr, Nd or a noble gas.", "properties": {"valence offset": {"bar": "missed, with a mean error in a change of 0.92 eV, against a bar of 0.35 and 1.76 for predicting no change", "least_change_taken_as_resolved": "0.95 eV"}, "conduction offset": {"bar": "missed, with a mean error in a change of 0.70 eV, against a bar of 0.35 and 1.42 for predicting no change", "least_change_taken_as_resolved": "0.95 eV"}}}, "known_limit": "Our DFT code often warns that a k-mesh, which is shifted off Γ, lacks the crystal's symmetry. For 107 bulk crystals with that warning, the HSE06 gaps were within 0.1 eV of VASP's. Its effect on the slabs is untested.", "warnings": ["Nothing tests how far the two crystals would react in time, or whether this interface could be grown. Other faces, endings or oxygen contents can give very different values."], "caution": "Some of these results are doubtful; see the notes after them.", "substrate": {"formula": "PbTi3O7", "space_group": "P2_1/m", "lattice_lengths_A": [6.585, 3.808, 10.722], "face": "(100)", "cells_in_the_ending": 1, "outer_planes_before_relaxing": "PbO, O at 1.0 Å, TiO₂ at 1.6 Å, Ti at 2.0 Å (the cut goes through a plane of Pb₂O, and leaves it partly filled, with PbO)", "on_the_relaxed_bare_face": "each element's outermost atom lies at a depth of 0.0 Å for Pb, 0.5 Å for O and 1.9 Å for Ti", "hse06_gap_eV": 3.29, "r2scan_rvv10_gap_without_spin_orbit_coupling_eV": 2.32, "spin_orbit_coupling_included": true, "bare_ionisation_energy_eV": 5.82, "bare_electron_affinity_eV": 2.54}, "film": {"formula": "InAs", "space_group": "F-43m", "lattice_lengths_A": [6.088, 6.088, 6.088], "face": "(110)", "cells_in_the_ending": 1, "outer_planes_before_relaxing": "InAs, InAs at 2.2 Å", "on_the_relaxed_bare_face": "each element's outermost atom lies at a depth of 0.0 Å for As and 0.7 Å for In", "note": "The lattice lengths are the unstrained crystal's, and the bare levels the strained film's.", "hse06_gap_eV": 0.29, "r2scan_rvv10_gap_without_spin_orbit_coupling_eV": 0.12, "spin_orbit_coupling_included": true, "bare_ionisation_energy_eV": 5.19, "bare_electron_affinity_eV": 4.9}, "fit": "3 cells of InAs(110) on 2 of PbTi₃O₇(100), with [1-1-2] along [010], in 81.7 Å² and 198 atoms; the film is strained by +2.1% and +1.7% in the plane and −1.3% along its normal", "values": {"valence_offset_eV": 1.58, "conduction_offset_eV": -1.41, "work_of_separation_J_per_m2": 0.36, "shortest_distance_across_A": 1.81, "interface_dipole_eV": 0.95, "alignment": "straddling (type I), with the lower conduction edge in InAs and the higher valence edge in InAs"}, "standard_errors": {}, "definitions": {"valence_offset_eV": "The film's valence edge less the substrate's.", "conduction_offset_eV": "The film's conduction edge less the substrate's.", "work_of_separation_J_per_m2": "The energy to part the interface into two relaxed slabs, with the film still strained.", "shortest_distance_across_A": "The shortest distance between an atom of the substrate and one of the film.", "interface_dipole_eV": "How far joining raises the film's levels against the substrate's, from where a common vacuum level puts them."}, "search": ["the learned potential PET-MAD, with D3's dispersion, relaxed 32 placings, and has a work of separation of 0.46 J/m² for this one", "PbTi₃O₇ ends, before relaxing and in one cell of its face, in PbO, O at 1.0 Å, TiO₂ at 1.6 Å, Ti at 2.0 Å (the cut goes through a plane of Pb₂O, and leaves it partly filled, with PbO)", "InAs ends, before relaxing and in one cell of its face, in InAs, InAs at 2.2 Å"], "other_endings": [], "bonding": "shortest distance across 1.81 Å (As–O, the film's atom first); contacts within 1.17 times their covalent radii and 0.7 Å of both atoms' shortest: As–O 1.2 per nm² at 1.81 Å, In–O 1.2 per nm² at 2.12 Å, As–Pb 1.2 per nm² at 2.86 Å, In–Ti 1.2 per nm² at 2.90 Å, As–Ti 1.2 per nm² at 2.96 Å, In–Pb 1.2 per nm² at 3.21 Å", "structure": {"cell_A": [[7.616, 0.0, 0.0], [0.0, 10.722, 0.0], [0.0, 0.0, 56.0]], "symbols": "Pb O O O Ti O Ti O O Ti O O Ti O O Ti O Ti O O O Pb Pb O O O Ti O Ti O O Ti O O Ti O O Ti O Ti O O O Pb Pb O O O Ti O Ti O O Ti O O Ti O O Ti O Ti O O O Pb Pb O O O Ti O Ti O O Ti O O Ti O O Ti O Ti O O O Pb Pb O O O Ti O Ti O O Ti O O Ti O O Ti O Ti O O O Pb Pb O O O Ti O Ti O O Ti O O Ti O O Ti O Ti O O O Pb In As In As In As In As In As In As In As In As In As In As In As In As In As In As In As In As In As In As In As In As In As In As In As In As In As In As In As In As In As In As In As In As In As", "substrate_atoms": 132, "positions_from_the_learned_potential_A": [[2.68, 4.62, 6.76], [1.06, 6.36, 7.11], [0.9, 3.63, 7.76], [2.85, 0.63, 8.33], [2.87, 9.65, 8.57], [0.97, 9.14, 8.2], [0.98, 7.16, 8.66], [2.88, 7.55, 9.02], [0.95, 5.49, 9.65], [0.92, 3.53, 9.59], [2.83, 3.2, 9.73], [0.94, 1.58, 10.08], [2.84, 1.29, 10.23], [2.86, 9.93, 10.41], [0.96, 7.81, 10.95], [2.87, 8.14, 11.27], [2.86, 6.2, 11.6], [0.96, 5.78, 11.59], [0.94, 3.97, 11.61], [2.85, 1.45, 12.09], [2.86, 8.66, 12.95], [0.95, 0.26, 13.19], [2.86, 3.49, 13.28], [0.95, 5.81, 13.52], [0.95, 2.31, 14.32], [2.86, 10.49, 14.86], [2.86, 8.67, 14.89], [0.95, 8.26, 14.91], [0.95, 6.25, 15.24], [2.86, 6.67, 15.56], [0.95, 4.53, 16.06], [0.95, 2.54, 16.16], [2.86, 2.22, 16.32], [0.95, 0.59, 16.66], [2.86, 0.27, 16.83], [2.86, 9.01, 16.93], [0.95, 6.86, 17.43], [2.86, 7.28, 17.75], [2.86, 5.27, 18.08], [0.95, 4.86, 18.1], [0.95, 3.04, 18.13], [2.86, 0.5, 18.67], [2.86, 7.72, 19.46], [0.95, 10.04, 19.71], [2.86, 2.55, 19.8], [0.95, 4.88, 20.04], [0.95, 1.33, 20.94], [2.84, 9.54, 21.36], [2.85, 7.72, 21.37], [0.94, 7.32, 21.4], [0.94, 5.39, 21.71], [2.85, 5.73, 22.06], [0.92, 3.59, 22.58], [0.95, 1.53, 22.77], [2.88, 1.27, 22.86], [0.97, 10.35, 23.36], [2.93, 10.04, 23.27], [2.8, 8.05, 23.38], [0.93, 5.99, 23.99], [2.86, 6.39, 24.31], [2.84, 4.39, 24.69], [0.92, 3.9, 24.41], [0.97, 2.21, 24.74], [3.12, 10.09, 25.11], [2.83, 6.98, 25.98], [1.19, 9.02, 25.73], [6.48, 4.62, 6.76], [4.87, 6.36, 7.11], [4.71, 3.63, 7.76], [6.66, 0.63, 8.33], [6.68, 9.65, 8.57], [4.77, 9.14, 8.2], [4.79, 7.16, 8.66], [6.69, 7.55, 9.02], [4.76, 5.49, 9.65], [4.73, 3.53, 9.59], [6.64, 3.2, 9.73], [4.74, 1.58, 10.08], [6.65, 1.29, 10.23], [6.67, 9.93, 10.41], [4.77, 7.81, 10.95], [6.67, 8.14, 11.27], [6.67, 6.2, 11.6], [4.77, 5.78, 11.59], [4.75, 3.97, 11.61], [6.65, 1.45, 12.09], [6.66, 8.66, 12.95], [4.76, 0.26, 13.19], [6.66, 3.49, 13.28], [4.76, 5.81, 13.52], [4.76, 2.31, 14.32], [6.66, 10.49, 14.86], [6.66, 8.67, 14.89], [4.76, 8.26, 14.91], [4.76, 6.25, 15.24], [6.66, 6.67, 15.56], [4.76, 4.53, 16.06], [4.76, 2.54, 16.16], [6.66, 2.22, 16.32], [4.76, 0.59, 16.66], [6.66, 0.27, 16.83], [6.66, 9.01, 16.93], [4.76, 6.86, 17.43], [6.66, 7.28, 17.75], [6.66, 5.27, 18.08], [4.76, 4.86, 18.1], [4.76, 3.04, 18.13], [6.66, 0.5, 18.67], [6.66, 7.72, 19.46], [4.76, 10.04, 19.71], [6.66, 2.55, 19.8], [4.76, 4.88, 20.04], [4.77, 1.39, 20.84], [6.7, 9.54, 21.4], [6.66, 7.76, 21.38], [4.76, 7.33, 21.43], [4.76, 5.38, 21.71], [6.65, 5.73, 22.1], [4.77, 3.62, 22.64], [4.79, 1.58, 22.64], [6.67, 1.28, 22.9], [4.78, 10.39, 23.07], [6.64, 10.02, 23.44], [6.68, 8.05, 23.44], [4.76, 5.95, 24.03], [6.66, 6.39, 24.33], [6.64, 4.39, 24.8], [4.74, 3.91, 24.52], [4.76, 2.12, 24.67], [6.46, 10.17, 25.21], [6.71, 6.98, 26.06], [4.67, 0.49, 26.16], [6.71, 9.82, 48.52], [1.4, 0.15, 49.24], [2.54, 10.08, 46.97], [2.51, 7.42, 46.87], [6.37, 10.07, 44.74], [1.28, 0.25, 44.79], [2.55, 10.08, 42.65], [2.52, 7.42, 42.65], [6.36, 10.08, 40.53], [1.25, 0.27, 40.53], [2.55, 10.08, 38.4], [5.06, 0.27, 38.4], [6.36, 10.08, 36.28], [1.25, 0.27, 36.28], [2.55, 10.08, 34.16], [2.52, 7.42, 34.16], [6.39, 10.05, 32.13], [1.24, 0.28, 32.06], [2.53, 10.05, 30.01], [2.5, 7.41, 29.88], [6.59, 10.0, 28.37], [1.35, 0.24, 27.84], [1.63, 2.67, 48.52], [3.94, 3.72, 49.24], [5.08, 2.93, 46.97], [5.04, 0.27, 46.87], [1.29, 2.92, 44.74], [3.82, 3.82, 44.79], [5.09, 2.94, 42.65], [5.06, 0.27, 42.65], [1.28, 2.94, 40.53], [3.79, 3.84, 40.53], [5.09, 2.94, 38.4], [7.6, 3.84, 38.4], [1.28, 2.94, 36.28], [3.79, 3.84, 36.28], [5.09, 2.94, 34.16], [5.06, 0.27, 34.16], [1.3, 2.95, 32.06], [3.81, 3.84, 31.99], [5.08, 3.0, 29.84], [4.99, 0.33, 30.09], [1.62, 2.82, 28.09], [4.01, 3.75, 27.5], [4.17, 6.25, 48.52], [6.47, 7.3, 49.24], [0.0, 6.51, 46.97], [7.58, 3.84, 46.87], [3.83, 6.5, 44.74], [6.35, 7.4, 44.79], [0.01, 6.51, 42.65], [7.6, 3.84, 42.65], [3.82, 6.51, 40.53], [6.33, 7.42, 40.53], [0.01, 6.51, 38.4], [2.52, 7.42, 38.4], [3.82, 6.51, 36.28], [6.33, 7.42, 36.28], [0.01, 6.51, 34.16], [7.6, 3.84, 34.16], [3.81, 6.49, 32.05], [6.33, 7.39, 31.96], [0.02, 6.47, 29.85], [7.61, 3.83, 29.85], [3.67, 6.35, 27.82], [6.17, 7.39, 27.74]], "relaxed_positions_A": [[2.68, 4.62, 6.76], [1.06, 6.36, 7.11], [0.9, 3.63, 7.76], [2.85, 0.63, 8.33], [2.87, 9.65, 8.57], [0.97, 9.14, 8.2], [0.98, 7.16, 8.66], [2.88, 7.55, 9.02], [0.95, 5.49, 9.65], [0.92, 3.53, 9.59], [2.83, 3.2, 9.73], [0.94, 1.58, 10.08], [2.84, 1.29, 10.23], [2.86, 9.93, 10.41], [0.96, 7.81, 10.95], [2.87, 8.14, 11.27], [2.86, 6.2, 11.6], [0.96, 5.78, 11.59], [0.94, 3.97, 11.61], [2.85, 1.45, 12.09], [2.86, 8.66, 12.95], [0.95, 0.26, 13.19], [2.86, 3.49, 13.28], [0.95, 5.81, 13.52], [0.95, 2.31, 14.32], [2.86, 10.49, 14.86], [2.86, 8.67, 14.89], [0.95, 8.26, 14.91], [0.95, 6.25, 15.24], [2.86, 6.67, 15.56], [0.95, 4.53, 16.06], [0.95, 2.54, 16.16], [2.86, 2.22, 16.32], [0.95, 0.59, 16.66], [2.86, 0.27, 16.83], [2.86, 9.01, 16.93], [0.95, 6.86, 17.43], [2.86, 7.28, 17.75], [2.86, 5.27, 18.08], [0.95, 4.86, 18.1], [0.95, 3.04, 18.13], [2.86, 0.5, 18.67], [2.86, 7.72, 19.46], [0.95, 10.04, 19.71], [2.86, 2.55, 19.8], [0.95, 4.88, 20.04], [0.95, 1.35, 20.87], [2.85, 9.53, 21.35], [2.84, 7.7, 21.4], [0.94, 7.3, 21.4], [0.94, 5.32, 21.75], [2.85, 5.72, 22.06], [0.94, 3.59, 22.56], [0.95, 1.56, 22.73], [2.87, 1.25, 22.79], [0.96, 10.35, 23.33], [2.91, 10.04, 23.27], [2.81, 8.04, 23.38], [0.92, 5.96, 23.99], [2.84, 6.38, 24.32], [2.84, 4.38, 24.66], [0.89, 3.86, 24.55], [0.94, 2.13, 24.62], [3.12, 10.1, 25.1], [2.85, 6.97, 25.97], [1.2, 9.13, 25.85], [6.48, 4.62, 6.76], [4.87, 6.36, 7.11], [4.71, 3.63, 7.76], [6.66, 0.63, 8.33], [6.68, 9.65, 8.57], [4.77, 9.14, 8.2], [4.79, 7.16, 8.66], [6.69, 7.55, 9.02], [4.76, 5.49, 9.65], [4.73, 3.53, 9.59], [6.64, 3.2, 9.73], [4.74, 1.58, 10.08], [6.65, 1.29, 10.23], [6.67, 9.93, 10.41], [4.77, 7.81, 10.95], [6.67, 8.14, 11.27], [6.67, 6.2, 11.6], [4.77, 5.78, 11.59], [4.75, 3.97, 11.61], [6.65, 1.45, 12.09], [6.66, 8.66, 12.95], [4.76, 0.26, 13.19], [6.66, 3.49, 13.28], [4.76, 5.81, 13.52], [4.76, 2.31, 14.32], [6.66, 10.49, 14.86], [6.66, 8.67, 14.89], [4.76, 8.26, 14.91], [4.76, 6.25, 15.24], [6.66, 6.67, 15.56], [4.76, 4.53, 16.06], [4.76, 2.54, 16.16], [6.66, 2.22, 16.32], [4.76, 0.59, 16.66], [6.66, 0.27, 16.83], [6.66, 9.01, 16.93], [4.76, 6.86, 17.43], [6.66, 7.28, 17.75], [6.66, 5.27, 18.08], [4.76, 4.86, 18.1], [4.76, 3.04, 18.13], [6.66, 0.5, 18.67], [6.66, 7.72, 19.46], [4.76, 10.04, 19.71], [6.66, 2.55, 19.8], [4.76, 4.88, 20.04], [4.77, 1.4, 20.81], [6.69, 9.53, 21.39], [6.67, 7.74, 21.41], [4.76, 7.31, 21.42], [4.76, 5.36, 21.74], [6.65, 5.72, 22.11], [4.76, 3.61, 22.62], [4.79, 1.58, 22.63], [6.67, 1.26, 22.83], [4.78, 10.39, 23.08], [6.64, 10.03, 23.44], [6.67, 8.04, 23.43], [4.75, 5.94, 24.01], [6.66, 6.38, 24.34], [6.62, 4.38, 24.76], [4.71, 3.91, 24.55], [4.73, 2.11, 24.63], [6.47, 10.18, 25.21], [6.69, 6.99, 26.05], [4.66, 0.52, 26.16], [6.73, 9.86, 48.44], [1.42, 0.19, 49.16], [2.56, 10.12, 46.89], [2.53, 7.46, 46.8], [6.39, 10.11, 44.66], [1.3, 0.29, 44.71], [2.57, 10.13, 42.57], [2.55, 7.46, 42.57], [6.38, 10.13, 40.45], [1.28, 0.31, 40.45], [2.57, 10.13, 38.33], [5.09, 0.31, 38.32], [6.38, 10.13, 36.2], [1.28, 0.31, 36.2], [2.57, 10.13, 34.08], [2.55, 7.46, 34.08], [6.41, 10.11, 32.03], [1.29, 0.32, 31.98], [2.52, 10.17, 29.82], [2.51, 7.48, 29.81], [6.69, 10.07, 28.35], [1.3, 0.53, 27.76], [1.65, 2.71, 48.44], [3.96, 3.77, 49.16], [5.1, 2.97, 46.89], [5.07, 0.31, 46.8], [1.32, 2.97, 44.66], [3.84, 3.87, 44.71], [5.11, 2.98, 42.57], [5.09, 0.31, 42.57], [1.3, 2.98, 40.45], [3.82, 3.88, 40.45], [5.11, 2.98, 38.33], [7.62, 3.88, 38.32], [1.3, 2.98, 36.2], [3.82, 3.88, 36.2], [5.11, 2.98, 34.08], [5.09, 0.31, 34.08], [1.35, 3.0, 31.97], [3.87, 3.88, 31.91], [5.2, 3.11, 29.71], [5.01, 0.4, 30.02], [1.29, 3.38, 27.38], [4.07, 3.75, 27.44], [4.19, 6.29, 48.44], [6.5, 7.34, 49.16], [0.02, 6.55, 46.89], [7.61, 3.89, 46.8], [3.85, 6.54, 44.66], [6.38, 7.44, 44.71], [0.03, 6.55, 42.57], [7.62, 3.88, 42.57], [3.84, 6.55, 40.45], [6.35, 7.46, 40.45], [0.03, 6.55, 38.33], [2.55, 7.46, 38.32], [3.84, 6.55, 36.2], [6.35, 7.46, 36.2], [0.03, 6.55, 34.08], [7.62, 3.88, 34.08], [3.82, 6.54, 31.94], [6.35, 7.45, 31.9], [0.06, 6.44, 29.81], [7.75, 3.83, 29.8], [3.71, 6.29, 27.79], [6.17, 7.46, 27.72]], "largest_force_eV_per_A": 0.057}, "notes_on_the_results": {"warnings": ["PbTi₃O₇'s bare levels, and so the dipole, are those of its partly filled plane, and may be far from a real surface's. So may the line-up, where the crystals hardly bond.", "r²SCAN all but closes InAs's gap, so its edges are less sure.", "The joined cell has rearranged, moving an atom of Pb in PbTi₃O₇ by 2.1 Å, and another search could end elsewhere.", "Alone, the slab of PbTi₃O₇ has rearranged, moving an atom of Pb by 1.9 Å, much as in the joined cell. Its bare levels are that slab's, and the work is measured against it."]}, "run_times": ["structure search with the learned potential PET-MAD and D3 (198 atoms): 444 s on 16 vCPUs (AMD EPYC).", "r²SCAN+rVV10 potentials and edges of a bulk crystal in our DFT code, 2 runs (2 to 22 atoms): 4 to 18 s each on 16 vCPUs (AMD EPYC).", "HSE06 band edges of a bulk crystal in our DFT code (22 atoms): 10 s on 60 vCPUs (AMD EPYC).", "HSE06 band edges of a bulk crystal in our DFT code (2 atoms): 6 s on 16 vCPUs (AMD EPYC).", "r²SCAN+rVV10 relaxation of a slab in our DFT code, 3 runs (66 to 198 atoms): 67 to 1,851 s each on 16 vCPUs (AMD EPYC).", "r²SCAN+rVV10 single point of a slab in our DFT code, 3 runs (66 to 198 atoms): 61 to 319 s each on 16 vCPUs (AMD EPYC)."]}